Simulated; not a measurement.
{"subject": "Diffusion of Ge along the Σ5 (210)[001] symmetric tilt boundary of Ir (fcc)", "series": ["Solutes and the host's own atoms diffusing along the Σ5 (210)[001] symmetric tilt boundary of Ir (fcc), in which the moving element changes", "Diffusion of Ge along grain boundaries of Ir (fcc), in which the boundary changes", "Diffusion of Ge along the Σ5 (210)[001] symmetric tilt boundary of metals, in which the host changes"], "method": "Plane-wave PAW r²SCAN, at a cutoff of 570 eV, with no spin–orbit coupling, zero-point energy, tunnelling or entropy. The periodic cell has 150 sites and one defect, 8.6 Å from its images. Its size is fixed, as are the atoms at its second boundary, 13.3 Å away. The perfect crystal's cell has 108 sites, and meshes that are about as dense. A learned potential proposed the defect's forms and the hops between them, some of several atoms at once, within about 4.5 Å of the boundary. An optimiser of ours then relaxed on r²SCAN's forces the forms that might be lowest, and the forms and saddles of the lowest routes, aiming at 0.03 eV/Å, on 5 k-points and with a Gaussian smearing of 0.25 eV. Those runs had no spin. Hops in which atoms pass from site to site in a ring round the cell were left out. Each relaxed hop was traced from end to end, in steps that move no atom by more than about 1 Å, so a short one may have no points but its ends and its top. No frequencies were calculated. Each energy is a single point on 25 k-points, with a search for lower electronic states, extrapolated from a smearing of 0.15 eV. There the program solves a few k-points and interpolates to the rest, and the search's trials take a coarser mesh. The other methods are such single points on r²SCAN's deciding structures, on 25 k-points, scaled to their own volume of Ir: PBEsol (330 eV, lengths × 0.9959) and RPBE (330 eV, lengths × 1.011). Lengths, charges and moments are r²SCAN's. A route is a chain of hops that carries Ge on without end, at least partly along the named direction, and its migration barrier is its highest point over that defect's lowest form. A guest and its vacancy or extra atom travel together, within about half the cell's width, so routes on which they part are left out. Each activation energy counts from the lowest state in its own cell, so where the boundary binds the mover it can have a higher one than the crystal and still carry more. An activation energy adds the cost of forming that defect from the lowest state of Ge in the same cell, with the host's atoms taken from or given to the perfect crystal.", "known_errors": "In random cases without a gap, a second search, twice as hard and on another potential, changed the easiest direction's value by 0.03 eV on average (2% of the mean value), and by over 0.1 eV in 4 of 32, and the other direction's by 0.02 eV on average (1% of the mean value), and by over 0.1 eV in 3 of 32. In tests, mostly of metals' grain boundaries, a new search in a cell of about twice the area changed the easiest direction's value by 0.15 eV on average (8% of the mean value), and by over 0.1 eV in 7 of 12, and the other direction's by 0.13 eV on average (6% of the mean value), and by over 0.1 eV in 3 of 11. One ordered boundary or interface at 0 K isn't a real one, which is more disordered and has many routes.", "lab_check": "This sort missed its lab check, of activation energies in metals. Differences between guests in one metal were off by 0.41 eV, or 148% of their measured size. Differences between metals' self-diffusion were off by 0.50 eV, or 54% of their measured size. Most guests' measurements are of the triple product, which includes segregation, and were compared with the route's top over the guest in the perfect crystal. The median of three of our higher-energy boundaries stood for a polycrystal. Each was taken in its easiest direction, though a real polycrystal needs the harder ones too.", "clean_boundary": {"method": "r²SCAN", "crystal": "fcc", "sigma": 5, "disorientation_deg": 36.87, "energy_J_m2": 1.634, "excess_volume_A": 0.4, "work_of_separation_J_m2": 5.07, "roomiest_hole_radius_A": 2.25, "roomiest_hole_radius_in_the_bulk_A": 1.92, "repeat_in_coincidence_cells": 1, "found_by": "A search of 5,099 trials on interatomic potentials, ranked by the learned PET-MAD, varied the grains' slide, the boundary's number of atoms and its repeat, at the crystal's composition. r²SCAN relaxed the lowest candidates, and this is the lowest of those that ended soundly, or the simplest that ties with it."}, "in_the_perfect_crystal": [{"defect": "Ge on a site", "searched": {"PET-MAD": {"starts": 5, "forms": 1}, "r²SCAN": {"forms": 1}}, "forms": [{"form": "A", "Ge": {"neighbours_A": {"Ir": [2.72, 2.72, 2.72, 2.72, 2.72, 2.72, 2.72, 2.72, 2.72, 2.72, 2.72, 2.72]}, "next_atom_beyond_those_A": 3.84, "Voronoi_volume_A3": 14.3, "from_the_nearest_Ir_site_A": 0.0, "Bader_charge_e": 0.73}, "over_the_lowest_form_eV": {"r²SCAN": 0.0}}], "lowest_form_over_the_lowest_state_of_Ge_here_eV": {"r²SCAN": 0.0, "PBEsol": 0.0, "RPBE": 0.0}}, {"defect": "Ge in place of Ir, with one Ir vacancy", "searched": {"PET-MAD": {"starts": 20, "forms": 6, "paths": 13}, "r²SCAN": {"forms": 2, "paths": 3}}, "forms": [{"form": "A", "Ge": {"neighbours_A": {"Ir": [2.58, 2.58, 2.58, 2.59, 2.73, 2.73, 2.87, 2.87, 2.87, 2.88, 2.99]}, "next_atom_beyond_those_A": 3.61, "Voronoi_volume_A3": 15.9, "from_the_nearest_Ir_site_A": 0.29, "Bader_charge_e": 0.7}, "emptiest_Ir_site_before_it_was_emptied": {"neighbours_A": {"Ir": [2.72, 2.72, 2.72, 2.72, 2.72, 2.72, 2.72, 2.72, 2.72, 2.72, 2.72, 2.72]}, "next_atom_beyond_those_A": 3.84, "Voronoi_volume_A3": 14.2}, "nearest_atom_to_that_site_now_A": 2.42, "Ge_to_that_A": 2.42, "over_the_lowest_form_eV": {"r²SCAN": 0.0}}, {"form": "B", "Ge": {"neighbours_A": {"Ir": [2.4, 2.4, 2.4, 2.4]}, "next_atom_beyond_those_A": 3.01, "Voronoi_volume_A3": 17.5, "from_the_nearest_Ir_site_A": 1.34, "Bader_charge_e": 0.81}, "emptiest_Ir_site_before_it_was_emptied": {"neighbours_A": {"Ir": [2.72, 2.72, 2.72, 2.72, 2.72, 2.72, 2.72, 2.72, 2.72, 2.72, 2.72, 2.72]}, "next_atom_beyond_those_A": 3.84, "Voronoi_volume_A3": 14.2}, "nearest_atom_to_that_site_now_A": 1.38, "Ge_to_that_A": 1.38, "over_the_lowest_form_eV": {"r²SCAN": 0.13}}], "lowest_form_over_the_lowest_state_of_Ge_here_eV": {"r²SCAN": 1.32, "PBEsol": 1.55, "RPBE": 1.24}, "main_hops": [{"hop": 1, "between_forms": ["A", "B"], "atoms_that_move_A": [["Ge", 1.08]], "Ge_at_the_top": {"neighbours_A": {"Ir": [2.4, 2.4, 2.4, 2.4]}, "next_atom_beyond_those_A": 3.01, "Voronoi_volume_A3": 17.5, "Bader_charge_e": 0.81}, "top": "Its higher end, as no barrier was found between the two.", "top_over_its_two_ends_eV": {"r²SCAN": [0.13, 0.0]}, "top_over_the_lowest_form_eV": {"r²SCAN": 0.13}}, {"hop": 2, "between_forms": ["A", "A"], "atoms_that_move_A": [["Ir", 2.69]], "Ir_at_the_top": {"neighbours_A": {"Ge": [2.34], "Ir": [2.5, 2.5, 2.68, 2.73, 2.73]}, "next_atom_beyond_those_A": 3.26, "Voronoi_volume_A3": 17.9, "Bader_charge_e": -0.09}, "top_over_its_two_ends_eV": {"r²SCAN": [2.17, 2.17]}, "top_over_the_lowest_form_eV": {"r²SCAN": 2.17}}], "lowest_route_in_any_direction": {"hops_in_a_repeat": 5, "repeat_A": 2.72, "highest_hop": 2, "migration_barrier_eV": {"r²SCAN": 2.17, "PBEsol": 2.32, "RPBE": 2.06}}}, {"defect": "Ge as an interstitial, or on a site beside an interstitial Ir atom", "not_calculated": "The learned potential put this defect's forms, and any routes that it found, over 1 eV above another's."}], "at_the_boundary": [{"defect": "Ge on a site", "searched": {"PET-MAD": {"starts": 26, "forms": 10}, "r²SCAN": {"forms": 2}}, "forms": [{"form": "A", "Ge": {"height_A": 1.29, "neighbours_A": {"Ir": [2.37, 2.55, 2.57, 2.57, 2.66, 2.66, 2.74, 2.76, 3.02, 3.03]}, "next_atom_beyond_those_A": 3.65, "Voronoi_volume_A3": 14.9, "from_the_nearest_Ir_site_A": 0.12, "Bader_charge_e": 0.7}, "over_the_lowest_form_eV": {"r²SCAN": 0.0}}, {"form": "B", "Ge": {"height_A": 1.23, "neighbours_A": {"Ir": [2.37, 2.55, 2.57, 2.57, 2.65, 2.66, 2.73, 2.79, 3.01, 3.01]}, "next_atom_beyond_those_A": 3.65, "Voronoi_volume_A3": 14.9, "from_the_nearest_Ir_site_A": 0.12, "Bader_charge_e": 0.7}, "over_the_lowest_form_eV": {"r²SCAN": 0.02}}], "lowest_form_over_the_lowest_state_of_Ge_here_eV": {"r²SCAN": 0.0, "PBEsol": 0.0, "RPBE": 0.0}}, {"defect": "Ge in place of Ir, with one Ir vacancy", "searched": {"PET-MAD": {"starts": 224, "forms": 213, "paths": 1302}, "r²SCAN": {"forms": 22, "paths": 11, "further_tops_looked_at": 37}}, "forms": [{"form": "A", "Ge": {"height_A": 1.4, "neighbours_A": {"Ir": [2.45, 2.48, 2.49, 2.55, 2.6, 2.8]}, "next_atom_beyond_those_A": 3.11, "Voronoi_volume_A3": 17.0, "from_the_nearest_Ir_site_A": 0.56, "Bader_charge_e": 0.69}, "emptiest_Ir_site_before_it_was_emptied": {"height_A": 2.81, "neighbours_A": {"Ir": [2.62, 2.62, 2.71, 2.71, 2.71, 2.72, 2.73, 2.74, 2.74, 2.74, 2.74, 2.94]}, "next_atom_beyond_those_A": 3.82, "Voronoi_volume_A3": 14.3}, "nearest_atom_to_that_site_now_A": 2.1, "Ge_to_that_A": 2.1, "over_the_lowest_form_eV": {"r²SCAN": 0.0}}, {"form": "B", "Ge": {"height_A": 0.06, "neighbours_A": {"Ir": [2.51, 2.51, 2.51]}, "next_atom_beyond_those_A": 3.04, "Voronoi_volume_A3": 19.5, "from_the_nearest_Ir_site_A": 1.19, "Bader_charge_e": 0.73}, "emptiest_Ir_site_before_it_was_emptied": {"height_A": 1.17, "neighbours_A": {"Ir": [2.41, 2.62, 2.62, 2.62, 2.64, 2.69, 2.69, 2.83, 2.85, 2.85]}, "next_atom_beyond_those_A": 3.68, "Voronoi_volume_A3": 14.9}, "nearest_atom_to_that_site_now_A": 1.24, "Ge_to_that_A": 1.24, "over_the_lowest_form_eV": {"r²SCAN": 0.2}}, {"form": "C", "Ge": {"height_A": 1.24, "neighbours_A": {"Ir": [2.36, 2.55, 2.59, 2.6, 2.64, 2.64, 2.92, 3.09, 3.1]}, "next_atom_beyond_those_A": 3.57, "Voronoi_volume_A3": 17.3, "from_the_nearest_Ir_site_A": 0.27, "Bader_charge_e": 0.65}, "emptiest_Ir_site_before_it_was_emptied": {"height_A": 0.02, "neighbours_A": {"Ir": [2.8, 2.8, 2.8, 2.8, 2.81, 2.83, 2.85, 2.85, 2.87, 2.87, 2.92, 2.94]}, "next_atom_beyond_those_A": 3.84, "Voronoi_volume_A3": 16.9}, "nearest_atom_to_that_site_now_A": 2.57, "Ge_to_that_A": 2.57, "over_the_lowest_form_eV": {"r²SCAN": 0.68}}, {"form": "D", "Ge": {"height_A": 1.26, "neighbours_A": {"Ir": [2.37, 2.55, 2.6, 2.6, 2.61, 2.64, 2.73, 2.81, 3.06, 3.06]}, "next_atom_beyond_those_A": 3.64, "Voronoi_volume_A3": 15.1, "from_the_nearest_Ir_site_A": 0.2, "Bader_charge_e": 0.7}, "emptiest_Ir_site_before_it_was_emptied": {"height_A": 1.84, "neighbours_A": {"Ir": [2.62, 2.69, 2.69, 2.74, 2.74, 2.74, 2.75, 2.77, 2.77, 2.8, 2.8]}, "next_atom_beyond_those_A": 3.74, "Voronoi_volume_A3": 15.5}, "nearest_atom_to_that_site_now_A": 2.47, "Ge_to_that_A": 3.96, "over_the_lowest_form_eV": {"r²SCAN": 0.73}}, {"form": "E", "Ge": {"height_A": 0.62, "neighbours_A": {"Ir": [2.48, 2.49, 2.51, 2.55]}, "next_atom_beyond_those_A": 3.0, "Voronoi_volume_A3": 19.7, "from_the_nearest_Ir_site_A": 1.35, "Bader_charge_e": 0.7}, "emptiest_Ir_site_before_it_was_emptied": {"height_A": 0.02, "neighbours_A": {"Ir": [2.8, 2.8, 2.8, 2.8, 2.81, 2.83, 2.85, 2.85, 2.87, 2.87, 2.92, 2.94]}, "next_atom_beyond_those_A": 3.84, "Voronoi_volume_A3": 16.9}, "nearest_atom_to_that_site_now_A": 1.77, "Ge_to_that_A": 1.77, "over_the_lowest_form_eV": {"r²SCAN": 0.86}}], "lowest_form_over_the_lowest_state_of_Ge_here_eV": {"r²SCAN": 1.1, "PBEsol": 1.31, "RPBE": 1.04}, "main_hops": [{"hop": 1, "between_forms": ["one that isn't listed", "D"], "atoms_that_move_A": [["Ir", 2.73]], "Ir_at_the_top": {"height_A": 1.12, "neighbours_A": {"Ir": [2.45, 2.54, 2.58, 2.58, 2.81, 2.84]}, "next_atom_beyond_those_A": 3.2, "Voronoi_volume_A3": 18.6, "Bader_charge_e": 0.04}, "top_over_the_lowest_form_eV": {"r²SCAN": 1.55}}, {"hop": 2, "between_forms": ["B", "D"], "atoms_that_move_A": [["Ir", 2.78], ["Ge", 1.25]], "Ge_at_the_top": {"height_A": 1.1, "neighbours_A": {"Ir": [2.35, 2.51, 2.56, 2.66, 2.68, 2.75, 2.78, 2.92, 3.01]}, "next_atom_beyond_those_A": 3.19, "Voronoi_volume_A3": 15.6, "Bader_charge_e": 0.7}, "top_over_its_two_ends_eV": {"r²SCAN": [1.36, 0.83]}, "top_over_the_lowest_form_eV": {"r²SCAN": 1.57}}, {"hop": 3, "between_forms": ["C", "D"], "atoms_that_move_A": [["Ir", 2.85]], "Ir_at_the_top": {"height_A": 0.43, "neighbours_A": {"Ir": [2.51, 2.55, 2.6, 2.74, 2.78, 2.8], "Ge": [2.86]}, "next_atom_beyond_those_A": 3.32, "Voronoi_volume_A3": 19.9, "Bader_charge_e": 0.04}, "top_over_its_two_ends_eV": {"r²SCAN": [1.29, 1.24]}, "top_over_the_lowest_form_eV": {"r²SCAN": 1.97}}, {"hop": 4, "between_forms": ["C", "E"], "atoms_that_move_A": [["Ir", 2.77], ["Ge", 2.28]], "Ge_at_the_top": {"height_A": 0.04, "neighbours_A": {"Ir": [2.4, 2.58, 2.63, 2.72, 2.73, 2.76, 2.86, 2.88, 2.99, 3.08]}, "next_atom_beyond_those_A": 3.24, "Voronoi_volume_A3": 16.3, "Bader_charge_e": 0.68}, "top_over_its_two_ends_eV": {"r²SCAN": [1.38, 1.19]}, "top_over_the_lowest_form_eV": {"r²SCAN": 2.06}}], "lowest_route_along_[001]": {"hops_in_a_repeat": 8, "repeat_A": {"[001]": 3.85, "[1-20]": 0.0}, "highest_hop": 2, "migration_barrier_eV": {"r²SCAN": 1.57, "PBEsol": 1.52, "RPBE": 1.39}}, "lowest_route_along_[1-20]": {"hops_in_a_repeat": 7, "repeat_A": {"[001]": 1.92, "[1-20]": 4.3}, "highest_hop": 4, "migration_barrier_eV": {"r²SCAN": 2.06, "PBEsol": 2.05, "RPBE": 1.81}}}, {"defect": "Ge as an interstitial, or on a site beside an interstitial Ir atom", "searched": {"PET-MAD": {"starts": 151, "forms": 32, "paths": 560}, "r²SCAN": {"forms": 3, "paths": 4, "further_tops_looked_at": 6}}, "forms": [{"form": "A", "Ge": {"height_A": 0.04, "neighbours_A": {"Ir": [2.33, 2.33, 2.48, 2.48, 2.49, 2.49, 2.52, 2.8, 2.8]}, "next_atom_beyond_those_A": 3.2, "Voronoi_volume_A3": 12.5, "from_the_nearest_Ir_site_A": 2.15, "Bader_charge_e": 0.71}, "over_the_lowest_form_eV": {"r²SCAN": 0.0}}, {"form": "B", "Ge": {"height_A": 0.03, "neighbours_A": {"Ir": [2.28, 2.28, 2.38, 2.38, 2.51, 2.52]}, "next_atom_beyond_those_A": 3.2, "Voronoi_volume_A3": 13.6, "from_the_nearest_Ir_site_A": 1.93, "Bader_charge_e": 0.81}, "over_the_lowest_form_eV": {"r²SCAN": 0.7}}, {"form": "C", "Ge": {"height_A": 0.03, "neighbours_A": {"Ir": [2.32, 2.43, 2.43, 2.45, 2.45]}, "next_atom_beyond_those_A": 3.12, "Voronoi_volume_A3": 15.6, "from_the_nearest_Ir_site_A": 0.87, "Bader_charge_e": 0.81}, "Ir_atom_farthest_off_a_site": {"height_A": 0.03, "neighbours_A": {"Ge": [2.32], "Ir": [2.47, 2.47, 2.52, 2.52, 2.66, 2.66, 2.81, 2.81]}, "next_atom_beyond_those_A": 3.37, "Voronoi_volume_A3": 13.8, "from_the_nearest_Ir_site_A": 1.6}, "Ge_to_that_A": 2.32, "host_atoms_well_off_their_sites": 1, "over_the_lowest_form_eV": {"r²SCAN": 1.12}}], "lowest_form_over_the_lowest_state_of_Ge_here_eV": {"r²SCAN": 1.12, "PBEsol": 1.11, "RPBE": 1.04}, "main_hops": [{"hop": 1, "between_forms": ["C", "A"], "atoms_that_move_A": [["Ge", 2.82], ["Ir", 1.53]], "Ge_at_the_top": {"height_A": 0.03, "neighbours_A": {"Ir": [2.3, 2.31, 2.32, 2.43, 2.43]}, "next_atom_beyond_those_A": 2.99, "Voronoi_volume_A3": 14.8, "Bader_charge_e": 0.83}, "top_over_its_two_ends_eV": {"r²SCAN": [0.15, 1.27]}, "top_over_the_lowest_form_eV": {"r²SCAN": 1.27}}, {"hop": 2, "between_forms": ["A", "C"], "atoms_that_move_A": [["Ge", 1.8], ["Ir", 1.52]], "Ge_at_the_top": {"height_A": 0.03, "neighbours_A": {"Ir": [2.3, 2.31, 2.31, 2.43, 2.43]}, "next_atom_beyond_those_A": 2.99, "Voronoi_volume_A3": 14.8, "Bader_charge_e": 0.83}, "top_over_its_two_ends_eV": {"r²SCAN": [1.27, 0.15]}, "top_over_the_lowest_form_eV": {"r²SCAN": 1.27}}, {"hop": 3, "between_forms": ["A", "B"], "atoms_that_move_A": [["Ge", 3.37]], "Ge_at_the_top": {"height_A": 0.13, "neighbours_A": {"Ir": [2.3, 2.42, 2.44]}, "next_atom_beyond_those_A": 2.71, "Voronoi_volume_A3": 16.0, "Bader_charge_e": 0.76}, "top_over_its_two_ends_eV": {"r²SCAN": [2.22, 1.53]}, "top_over_the_lowest_form_eV": {"r²SCAN": 2.22}}], "lowest_route_along_[001]": {"hops_in_a_repeat": 2, "repeat_A": {"[001]": 3.84, "[1-20]": 0.0}, "highest_hop": 2, "migration_barrier_eV": {"r²SCAN": 1.27, "PBEsol": 1.35, "RPBE": 1.13}}, "lowest_route_along_[1-20]": {"hops_in_a_repeat": 2, "repeat_A": {"[001]": 1.92, "[1-20]": 4.3}, "highest_hop": 3, "migration_barrier_eV": {"r²SCAN": 2.22, "PBEsol": 2.29, "RPBE": 1.94}}}], "result": {"in the perfect crystal": {"carried_in_r²SCAN_by": "Ge in place of Ir, with one Ir vacancy", "activation_energy_eV": {"r²SCAN": 3.5, "PBEsol": 3.87, "RPBE": 3.3}}, "along [001]": {"carried_in_r²SCAN_by": "Ge as an interstitial, or on a site beside an interstitial Ir atom", "activation_energy_eV": {"r²SCAN": 2.38, "PBEsol": 2.46, "RPBE": 2.16}}, "along [1-20]": {"carried_in_r²SCAN_by": "Ge in place of Ir, with one Ir vacancy", "activation_energy_eV": {"r²SCAN": 3.16, "PBEsol": 3.36, "RPBE": 2.85}}, "segregation_energy_eV_negative_if_bound": {"r²SCAN": -1.25, "PBEsol": -1.26, "RPBE": -1.15}, "easiest_top_over_the_lowest_state_in_the_perfect_crystal_eV": {"r²SCAN": 1.13, "PBEsol": 1.2, "RPBE": 1.01}, "easiest_direction_less_the_perfect_crystal_eV": {"r²SCAN": -1.11, "PBEsol": -1.42, "RPBE": -1.14}, "agreement": "The methods agree on the sign. In r²SCAN, PBEsol and RPBE the activation energy is lower along the boundary. They span 0.31 eV, or 22% of the largest.", "with_the_segregation_energy_counted": {"about": "That difference plus the segregation energy is the change in the activation energy of the flux of Ge, while it's dilute and in equilibrium with the perfect crystal. A strongly bound one soon fills its sites, and then gains less.", "easiest_direction_less_the_perfect_crystal_eV": {"r²SCAN": -2.36, "PBEsol": -2.68, "RPBE": -2.29}, "agreement": "The methods agree on the sign. In r²SCAN, PBEsol and RPBE that flux has a lower activation energy along the boundary. They span 0.39 eV, or 15% of the largest."}, "log10_rates": {"about": "The common logarithm of (kT/h) exp(−E/kT), per second, with that activation energy as E. The prefactor is assumed, and entropies and correlation are left out, so it may be off by a few powers of ten.", "at_100_C": {"easiest direction": {"r²SCAN": -19.3, "PBEsol": -20.3, "RPBE": -16.3, "spread": 4.0}, "perfect crystal": {"r²SCAN": -34.4, "PBEsol": -39.4, "RPBE": -31.7, "spread": 7.7}}, "at_400_C": {"easiest direction": {"r²SCAN": -4.7, "PBEsol": -5.3, "RPBE": -3.0, "spread": 2.3}, "perfect crystal": {"r²SCAN": -13.1, "PBEsol": -15.8, "RPBE": -11.6, "spread": 4.2}}}}, "structures": {"of": "Ge as an interstitial, or on a site beside an interstitial Ir atom, at the boundary, relaxed in r²SCAN", "cell_A": [[9.6125, 4.2988, 0.0], [0.0, 8.5976, 0.0], [0.0, 0.0, 26.6006]], "boundary_at_z_A": 13.3, "symbols": "Ir Ir Ir Ir Ir Ir Ir Ir Ir Ir Ir Ir Ir Ir Ir Ir Ir Ir Ir Ir Ir Ir Ir Ir Ir Ir Ir Ir Ir Ir Ir Ir Ir Ir Ir Ir Ir Ir Ir Ir Ir Ir Ir Ir Ir Ir Ir Ir Ir Ir Ir Ir Ir Ir Ir Ir Ir Ir Ir Ir Ir Ir Ir Ir Ir Ir Ir Ir Ir Ir Ir Ir Ir Ir Ir Ir Ir Ir Ir Ir Ir Ir Ir Ir Ir Ir Ir Ir Ir Ir Ir Ir Ir Ir Ir Ir Ir Ir Ir Ir Ir Ir Ir Ir Ir Ir Ir Ir Ir Ir Ir Ir Ir Ir Ir Ir Ir Ir Ir Ir Ir Ir Ir Ir Ir Ir Ir Ir Ir Ir Ir Ir Ir Ir Ir Ir Ir Ir Ir Ir Ir Ir Ir Ir Ir Ir Ir Ir Ir Ir Ge", "lowest_form_A": [[3.84, 0.48, 1.17], [3.84, 3.02, 1.84], [3.84, 3.0, 24.7], [3.84, 0.45, 25.37], [1.92, 2.21, 26.58], [5.77, 4.78, 1.17], [5.77, 7.32, 1.84], [5.77, 7.3, 24.7], [5.77, 4.75, 25.37], [3.84, 6.51, 26.58], [7.69, 9.08, 1.17], [7.69, 11.62, 1.84], [7.69, 11.59, 24.7], [7.69, 9.05, 25.37], [5.77, 10.81, 26.58], [9.61, 4.78, 1.17], [9.61, 7.32, 1.84], [9.61, 7.3, 24.7], [9.61, 4.75, 25.37], [7.69, 6.51, 26.58], [11.54, 9.08, 1.17], [11.54, 11.62, 1.84], [11.54, 11.59, 24.7], [11.54, 9.05, 25.37], [9.61, 10.81, 26.58], [1.92, 1.3, 2.74], [1.92, 3.86, 3.63], [3.85, 2.16, 4.44], [1.92, 0.44, 5.3], [1.92, 3.02, 6.21], [3.85, 1.31, 6.98], [3.85, 3.89, 7.88], [1.92, 2.16, 8.76], [3.85, 0.47, 9.57], [3.85, 3.01, 10.45], [1.91, 1.28, 11.36], [1.82, 3.81, 12.03], [3.85, 2.02, 13.29], [1.91, 1.26, 15.18], [3.85, 2.98, 16.1], [3.85, 0.44, 16.97], [1.92, 2.14, 17.78], [3.85, 3.86, 18.66], [3.85, 1.28, 19.56], [1.92, 2.99, 20.33], [1.92, 0.41, 21.24], [3.85, 2.13, 22.1], [1.92, 3.83, 22.91], [1.92, 1.28, 23.8], [3.84, 5.6, 2.74], [3.84, 8.16, 3.63], [5.77, 6.46, 4.43], [3.84, 4.73, 5.3], [3.85, 7.32, 6.18], [5.77, 5.61, 6.98], [5.77, 8.19, 7.88], [3.85, 6.48, 8.7], [5.77, 4.76, 9.55], [5.77, 7.33, 10.45], [3.85, 5.66, 11.22], [3.85, 8.16, 12.06], [5.87, 6.47, 13.26], [3.85, 8.13, 14.48], [3.85, 5.63, 15.32], [5.77, 7.31, 16.09], [5.77, 4.74, 16.98], [3.85, 6.45, 17.84], [5.77, 8.17, 18.66], [5.77, 5.58, 19.56], [3.85, 7.3, 20.36], [3.84, 4.7, 21.24], [5.77, 6.43, 22.11], [3.84, 8.13, 22.91], [3.84, 5.58, 23.8], [5.77, 9.9, 2.74], [5.77, 12.45, 3.63], [7.69, 10.76, 4.44], [5.77, 9.03, 5.3], [5.77, 11.61, 6.21], [7.69, 9.91, 6.99], [7.69, 12.49, 7.88], [5.77, 10.76, 8.76], [7.69, 9.06, 9.57], [7.72, 11.61, 10.42], [5.78, 9.88, 11.36], [5.88, 12.41, 12.03], [7.69, 10.68, 13.27], [5.87, 12.38, 14.51], [5.78, 9.86, 15.18], [7.72, 11.59, 16.11], [7.69, 9.03, 16.97], [5.77, 10.74, 17.78], [7.69, 12.46, 18.66], [7.69, 9.88, 19.55], [5.77, 11.59, 20.33], [5.77, 9.01, 21.24], [7.69, 10.73, 22.1], [5.77, 12.43, 22.91], [5.77, 9.88, 23.8], [7.69, 5.6, 2.74], [7.69, 8.16, 3.63], [9.61, 6.46, 4.44], [7.69, 4.73, 5.31], [7.69, 7.32, 6.2], [9.61, 5.61, 6.99], [9.61, 8.19, 7.88], [7.68, 6.46, 8.74], [9.62, 4.76, 9.57], [9.58, 7.31, 10.42], [7.71, 5.6, 11.37], [7.69, 8.14, 12.05], [9.62, 6.38, 13.27], [7.7, 8.11, 14.49], [7.71, 5.57, 15.17], [9.59, 7.29, 16.11], [9.62, 4.73, 16.97], [7.68, 6.44, 17.79], [9.61, 8.16, 18.66], [9.61, 5.58, 19.55], [7.69, 7.29, 20.34], [7.69, 4.7, 21.23], [9.61, 6.43, 22.1], [7.69, 8.13, 22.91], [7.69, 5.58, 23.8], [9.61, 9.9, 2.74], [9.61, 12.46, 3.63], [11.54, 10.76, 4.43], [9.61, 9.03, 5.31], [9.62, 11.61, 6.2], [11.54, 9.91, 6.98], [11.54, 12.49, 7.88], [9.62, 10.76, 8.74], [11.53, 9.06, 9.55], [11.54, 11.63, 10.45], [9.59, 9.9, 11.37], [9.61, 12.44, 12.05], [11.44, 10.77, 13.26], [9.61, 12.41, 14.49], [9.6, 9.87, 15.17], [11.54, 11.61, 16.09], [11.53, 9.03, 16.98], [9.62, 10.74, 17.79], [11.54, 12.47, 18.66], [11.54, 9.88, 19.56], [9.62, 11.59, 20.34], [9.61, 9.0, 21.23], [11.54, 10.73, 22.11], [9.61, 12.43, 22.91], [9.61, 9.87, 23.8], [1.83, 3.78, 14.51], [3.85, 4.53, 13.26]], "top_of_the_easiest_route_A": [[3.84, 0.48, 1.17], [3.84, 3.02, 1.84], [3.84, 3.0, 24.7], [3.84, 0.45, 25.37], [1.92, 2.21, 26.58], [5.77, 4.78, 1.17], [5.77, 7.32, 1.84], [5.77, 7.3, 24.7], [5.77, 4.75, 25.37], [3.84, 6.51, 26.58], [7.69, 9.08, 1.17], [7.69, 11.62, 1.84], [7.69, 11.59, 24.7], [7.69, 9.05, 25.37], [5.77, 10.81, 26.58], [9.61, 4.78, 1.17], [9.61, 7.32, 1.84], [9.61, 7.3, 24.7], [9.61, 4.75, 25.37], [7.69, 6.51, 26.58], [11.54, 9.08, 1.17], [11.54, 11.62, 1.84], [11.54, 11.59, 24.7], [11.54, 9.05, 25.37], [9.61, 10.81, 26.58], [1.92, 1.3, 2.74], [1.92, 3.85, 3.63], [3.85, 2.15, 4.43], [1.92, 0.43, 5.3], [1.92, 3.01, 6.21], [3.84, 1.3, 6.98], [3.84, 3.88, 7.88], [1.92, 2.15, 8.76], [3.84, 0.46, 9.55], [3.85, 2.98, 10.46], [1.92, 1.21, 11.37], [1.85, 3.71, 12.02], [3.88, 2.08, 13.27], [1.92, 1.2, 15.17], [3.85, 2.97, 16.08], [3.85, 0.44, 16.99], [1.92, 2.13, 17.78], [3.84, 3.86, 18.66], [3.84, 1.28, 19.56], [1.92, 2.99, 20.33], [1.92, 0.41, 21.24], [3.85, 2.13, 22.11], [1.92, 3.83, 22.91], [1.92, 1.28, 23.8], [3.84, 5.6, 2.74], [3.85, 8.15, 3.62], [5.77, 6.45, 4.43], [3.84, 4.72, 5.3], [3.84, 7.32, 6.18], [5.76, 5.6, 6.98], [5.78, 8.19, 7.88], [3.83, 6.47, 8.71], [5.79, 4.74, 9.52], [5.78, 7.33, 10.41], [3.95, 5.57, 11.18], [3.98, 8.17, 12.02], [5.81, 6.4, 13.27], [3.98, 8.16, 14.52], [3.95, 5.55, 15.36], [5.78, 7.32, 16.13], [5.8, 4.72, 17.02], [3.83, 6.45, 17.83], [5.78, 8.17, 18.66], [5.76, 5.59, 19.56], [3.84, 7.3, 20.36], [3.84, 4.7, 21.24], [5.77, 6.43, 22.11], [3.85, 8.13, 22.92], [3.85, 5.58, 23.8], [5.77, 9.9, 2.73], [5.77, 12.45, 3.63], [7.69, 10.75, 4.44], [5.77, 9.03, 5.3], [5.76, 11.61, 6.2], [7.7, 9.9, 6.98], [7.7, 12.47, 7.87], [5.76, 10.75, 8.74], [7.7, 9.05, 9.57], [7.67, 11.61, 10.41], [5.8, 9.91, 11.36], [5.78, 12.43, 12.05], [7.69, 10.67, 13.27], [5.78, 12.41, 14.49], [5.8, 9.9, 15.18], [7.67, 11.6, 16.13], [7.7, 9.04, 16.97], [5.76, 10.73, 17.8], [7.7, 12.46, 18.68], [7.7, 9.88, 19.55], [5.77, 11.59, 20.34], [5.77, 9.01, 21.24], [7.69, 10.73, 22.1], [5.77, 12.43, 22.91], [5.77, 9.88, 23.81], [7.69, 5.6, 2.73], [7.69, 8.15, 3.63], [9.61, 6.45, 4.43], [7.69, 4.73, 5.3], [7.69, 7.31, 6.19], [9.61, 5.6, 6.98], [9.62, 8.18, 7.89], [7.69, 6.45, 8.72], [9.6, 4.76, 9.56], [9.58, 7.3, 10.44], [7.64, 5.62, 11.35], [7.68, 8.14, 12.06], [9.59, 6.43, 13.27], [7.68, 8.12, 14.48], [7.64, 5.61, 15.19], [9.59, 7.29, 16.1], [9.6, 4.75, 16.98], [7.69, 6.44, 17.82], [9.62, 8.16, 18.66], [9.62, 5.58, 19.56], [7.69, 7.29, 20.34], [7.69, 4.7, 21.24], [9.61, 6.43, 22.11], [7.69, 8.13, 22.91], [7.69, 5.58, 23.81], [9.61, 9.9, 2.74], [9.61, 12.45, 3.63], [11.54, 10.75, 4.43], [9.61, 9.02, 5.31], [9.62, 11.61, 6.2], [11.54, 9.9, 6.99], [11.54, 12.49, 7.88], [9.63, 10.76, 8.76], [11.52, 9.05, 9.58], [11.53, 11.61, 10.52], [9.58, 9.89, 11.36], [9.43, 12.49, 12.02], [11.46, 11.78, 13.27], [9.43, 12.48, 14.52], [9.58, 9.88, 15.19], [11.53, 11.6, 16.02], [11.53, 9.04, 16.96], [9.63, 10.74, 17.78], [11.54, 12.47, 18.66], [11.54, 9.88, 19.55], [9.62, 11.58, 20.34], [9.61, 9.0, 21.23], [11.54, 10.73, 22.11], [9.61, 12.43, 22.91], [9.61, 9.87, 23.8], [1.86, 3.7, 14.52], [2.96, 5.47, 13.27]]}, "run_times": ["search for forms and paths on the learned potential PET-MAD, 26 runs (107 to 151 atoms): 2 to 1,650 s each on 8 vCPUs (AMD EPYC, Intel Xeon).", "search for forms and paths on the learned potential PET-MAD, 2 runs (149 to 151 atoms): 3,811 to 5,600 s each on 16 vCPUs (Intel Xeon).", "force constants on the learned potential PET-MAD, from which DFT's optimiser starts, 20 runs (149 to 151 atoms): 46 to 204 s each on 8 vCPUs (AMD EPYC, Intel Xeon).", "r²SCAN relaxations of forms, paths and saddles in the DFT code, 26 runs (149 to 151 atoms): 13 to 170 s each on one H100.", "r²SCAN single point, with a search for lower electronic states, in the DFT code, 21 runs (107 to 151 atoms): 42 to 89 s each on one H100.", "PBEsol stresses of the perfect crystal, for its lattice, in the DFT code (1 atoms): 5 s on 16 vCPUs (AMD EPYC).", "PBEsol single point, with a search for lower electronic states, in the DFT code, 10 runs (149 to 151 atoms): 23 to 43 s each on one H100.", "RPBE stresses of the perfect crystal, for its lattice, in the DFT code (1 atoms): 5 s on 16 vCPUs (AMD EPYC).", "RPBE single point, with a search for lower electronic states, in the DFT code, 10 runs (149 to 151 atoms): 24 to 34 s each on one H100.", "r²SCAN single point, with a search for lower electronic states, in the DFT code, 2 runs (108 to 150 atoms): 49 to 64 s each on one H200.", "PBEsol single point, with a search for lower electronic states, in the DFT code (150 atoms): 23 s on one H200.", "RPBE single point, with a search for lower electronic states, in the DFT code (150 atoms): 28 s on one H200.", "r²SCAN relaxations of forms, paths and saddles in the DFT code, 6 runs (107 to 108 atoms): 251 to 1,786 s each on 8 vCPUs (AMD EPYC 9755).", "PBEsol single point, with a search for lower electronic states, in the DFT code, 4 runs (107 to 108 atoms): 218 to 267 s each on 8 vCPUs (AMD EPYC, AMD EPYC 9755).", "RPBE single point, with a search for lower electronic states, in the DFT code, 4 runs (107 to 108 atoms): 215 to 292 s each on 8 vCPUs (AMD EPYC, AMD EPYC 9755, Intel Xeon)."]}